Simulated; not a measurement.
{"material": "P6₄22 TaSi₂(10-10) on R-3m RbNdSe₂(10-14)", "family": "metals on semiconductors and insulators", "design": {"substrate": "RbNdSe2", "film": "TaSi2", "fit": 1}, "method": "One abrupt interface between two stoichiometric slabs in vacuum, at 0 K, with the film strained to the substrate. Indices are on the axes of each space group's standard setting. Each crystal was relaxed beforehand in r²SCAN+rVV10 in VASP. The learned potential PET-MAD ranked its faces and endings, and with D3 chose the arrangement, and but for magnetic metals and some other magnets set the film's thinning and inner displacements and each slab's far face, which DFT holds as they are. r²SCAN+rVV10 in our DFT code (PAW, 480 eV, dipole correction) relaxed up to 6 Å on each side of the interface, and the same atoms of each slab alone, for up to three pairs of endings. The values are those of the pair with the highest work of separation less the cost of its two cuts, which is the potential's less what the bare slabs gain in DFT. Band edges are those of the unstrained bulk crystals in HSE06, plus any spin–orbit shift from r²SCAN in VASP, lined up by the atoms' potentials in each slab's middle, and followed to the interface along any field there.", "check_against_measurements": {"summary": "The barriers were compared with published measurements on 249 pairs, whatever face was measured and with a pair's two barriers related by its measured gap, and were 0.45 eV off for electrons and 0.53 for holes (root mean square), with the largest misses on wide gaps. Their differences between two substrates under one metal beat predicting none, though for electrons only narrowly without the gaps of over 5 eV, but those between two metals on one substrate didn't: they were 0.44 eV off against 0.38, though 70% of those measured at 0.2 eV or more had the right sign. The works were compared with those of 62 pairs, mostly from liquid drops on ceramics or glass and then raised by 28% (the median by which the solid metals' calculated surface energies exceed their liquids' measured surface tensions), and were 0.76 J/m² too high on average, most of all on nitrides, SiC and diamond, and their differences were worse than predicting none (1.04 against 0.54 J/m²). The dipole is unchecked. Where two metals' barriers were calculated to differ by 0.65 eV or more, the measured difference was typically a third of that, so a ranking of metals is the calculation's, and may not hold in real contacts. The 25 electron barriers that were calculated at 0.6 eV or less, with 1.5 eV or more for holes, were 0.5 eV too low on average. About a fifth of the library was added after this comparison: most of its magnets, ordered alloys and semimetals, every crystal of over 24 atoms, and those with Pr, Nd or a noble gas. Eleven electron barriers with those metals, seven of them Cr's, were then 0.77 eV off, or 0.43 without Cr on BN, which was 2.2 eV too low. Three more were stopped unfinished.", "properties": {"electron barrier": {"bar": "missed, with an error in a change of substrate of 0.63 eV, against a bar of 0.40 and 1.31 for predicting no change", "least_change_taken_as_resolved": "0.65 eV"}, "hole barrier": {"bar": "missed, with an error in a change of substrate of 0.80 eV, against a bar of 0.40 and 1.71 for predicting no change", "least_change_taken_as_resolved": "0.8 eV"}}, "failed": {"a barrier's change between two metals on one substrate": "an error of 0.44 eV, against a bar of 0.40 and 0.38 for predicting no change", "work of separation": "an error in a change of 1.04 J/m², against a bar of 0.45 and 0.54 for predicting no change"}}, "known_limit": "Against measurements of liquid metals on crystals with a gap, this method's works of separation did worse than predicting no change. They are those of ideal, clean faces, and can be many times the measured ones, above all on diamond, SiC and nitrides.", "warnings": ["The 4f electrons of Nd are held in the core, as for a trivalent atom, by pslibrary's PAW files with an added f projector that was set by agreement with VASP.", "In real RbNdSe₂, 4f levels can lie inside this gap, which may then be narrower, and neither code has them.", "Nothing tests how far the two crystals would react in time, or whether this interface could be grown. Other faces, endings or oxygen contents can give very different values."], "substrate": {"formula": "RbNdSe2", "space_group": "R-3m", "lattice_lengths_A": [4.344, 4.344, 23.773], "face": "(10-14)", "cells_in_the_ending": 1, "outer_planes_before_relaxing": "RbNdSe, Se at 0.4 Å", "on_the_relaxed_bare_face": "each element's outermost atom lies at a depth of 0.0 Å for Rb, 0.0 Å for Se and 0.4 Å for Nd", "hse06_gap_eV": 2.51, "r2scan_rvv10_gap_without_spin_orbit_coupling_eV": 2.18, "spin_orbit_coupling_included": true, "bare_ionisation_energy_eV": 4.92, "bare_electron_affinity_eV": 2.41}, "film": {"formula": "TaSi2", "space_group": "P6_422", "lattice_lengths_A": [4.767, 4.767, 6.553], "face": "(10-10)", "cells_in_the_ending": 1, "outer_planes_before_relaxing": "Ta, Si₂ at 0.7 Å, Si at 1.3 Å, Ta₂ at 2.1 Å", "on_the_relaxed_bare_face": "each element's outermost atom lies at a depth of 0.0 Å for Ta and 0.3 Å for Si", "note": "The lattice lengths are the unstrained crystal's, and the bare levels the strained film's.", "bare_work_function_eV": 3.81}, "fit": "4 cells of TaSi₂(10-10) on 3 of RbNdSe₂(10-14), with [1-210] along [20-2-1], in 122.2 Å² and 180 atoms; the film is strained by −0.6% and −1.6% in the plane and +0.5% along its normal", "values": {"electron_barrier_eV": 0.76, "hole_barrier_eV": 1.75, "work_of_separation_J_per_m2": 1.31, "shortest_distance_across_A": 2.54, "interface_dipole_eV": 0.64}, "standard_errors": {}, "definitions": {"electron_barrier_eV": "The substrate's conduction edge less the Fermi level.", "hole_barrier_eV": "The Fermi level less the substrate's valence edge.", "work_of_separation_J_per_m2": "The energy to part the interface into two relaxed slabs, with the film still strained.", "shortest_distance_across_A": "The shortest distance between an atom of the substrate and one of the film.", "interface_dipole_eV": "How far joining raises the film's levels against the substrate's, from where a common vacuum level puts them."}, "search": ["the learned potential PET-MAD, with D3's dispersion, relaxed 32 placings of 2 pairs of endings, and has a work of separation of 1.36 J/m² for this one", "RbNdSe₂ ends, before relaxing and in one cell of its face, in RbNdSe, Se at 0.4 Å", "TaSi₂ ends, before relaxing and in one cell of its face, in Ta, Si₂ at 0.7 Å, Si at 1.3 Å, Ta₂ at 2.1 Å", "TaSi₂ is chiral, and the search may have laid it in either hand", "the potential has no spin, and was given La in place of Nd"], "other_endings": ["in the same DFT with TaSi₂ ending in Si₂, Si at 0.7 Å, Ta₂ at 1.4 Å, Si at 2.2 Å, which ranks 0.59 J/m² behind: electron barrier 0.98 eV, hole barrier 1.53 eV, dipole +1.12 eV and work of separation 0.72 J/m², with a bare work function of 4.52 eV for TaSi₂ and Si–Se nearest across (its joined cell's furthest atom, of Si, moved 0.52 Å)"], "bonding": "shortest distance across 2.54 Å (Ta–Se, the film's atom first); contacts within 1.17 times their covalent radii and 0.7 Å of both atoms' shortest: Ta–Se 3.3 per nm² at 2.54–2.63 Å, Si–Nd 3.3 per nm² at 3.03–3.32 Å, Si–Rb 3.3 per nm² at 3.43–3.53 Å", "structure": {"cell_A": [[0.0, 9.378, 0.0], [-13.032, 0.0, 0.0], [0.0, 0.0, 43.2]], "symbols": "Se Rb Nd Se Se Rb Nd Se Se Rb Nd Se Se Rb Nd Se Se Rb Nd Se Se Rb Nd Se Se Rb Nd Se Se Rb Nd Se Se Rb Nd Se Se Rb Nd Se Se Rb Nd Se Se Rb Nd Se Se Rb Nd Se Se Rb Nd Se Se Rb Nd Se Se Rb Nd Se Se Rb Nd Se Se Rb Nd Se Si Si Si Ta Ta Si Si Si Ta Si Si Si Ta Ta Si Si Si Ta Si Si Si Ta Ta Si Si Si Ta Si Si Si Ta Ta Si Si Si Ta Si Si Si Ta Ta Si Si Si Ta Si Si Si Ta Ta Si Si Si Ta Si Si Si Ta Ta Si Si Si Ta Si Si Si Ta Ta Si Si Si Ta Si Si Si Ta Ta Si Si Si Ta Si Si Si Ta Ta Si Si Si Ta Si Si Si Ta Ta Si Si Si Ta Si Si Si Ta Ta Si Si Si Ta", "substrate_atoms": 72, "positions_from_the_learned_potential_A": [[-4.34, 1.82, 6.57], [-6.51, 8.51, 6.61], [-6.52, 3.74, 6.94], [-4.34, 5.84, 6.95], [-6.52, 3.88, 9.86], [-4.34, 1.23, 9.97], [-4.35, 5.98, 9.95], [-6.52, 8.02, 10.15], [-4.34, 6.0, 13.01], [-6.52, 3.34, 13.21], [-6.52, 8.03, 13.21], [-4.34, 0.69, 13.4], [-6.52, 8.01, 16.19], [-4.34, 5.35, 16.39], [-4.34, 0.67, 16.39], [-6.52, 2.7, 16.58], [-4.35, 0.66, 19.46], [-6.49, 7.38, 19.55], [-6.51, 2.72, 19.63], [-4.34, 4.72, 20.16], [-6.63, 2.72, 22.8], [-8.93, 0.15, 22.69], [-8.83, 4.82, 22.86], [-6.66, 6.99, 22.85], [-13.03, 1.82, 6.57], [-2.17, 8.51, 6.61], [-2.17, 3.74, 6.94], [-0.0, 5.84, 6.95], [-2.17, 3.88, 9.86], [-13.03, 1.23, 9.97], [-0.0, 5.98, 9.95], [-2.17, 8.02, 10.15], [0.0, 6.0, 13.01], [-2.17, 3.34, 13.21], [-2.17, 8.03, 13.21], [-0.0, 0.69, 13.4], [-2.17, 8.01, 16.19], [0.0, 5.35, 16.39], [-0.0, 0.67, 16.39], [-2.17, 2.7, 16.58], [-0.01, 0.66, 19.39], [-2.19, 7.38, 19.59], [-2.17, 2.71, 19.64], [-0.06, 4.77, 19.81], [-2.02, 2.59, 22.79], [-4.34, 0.1, 22.9], [-4.37, 4.78, 23.34], [-2.09, 6.83, 22.91], [-8.68, 1.82, 6.57], [-10.85, 8.51, 6.61], [-10.86, 3.74, 6.94], [-8.69, 5.84, 6.95], [-10.86, 3.88, 9.86], [-8.69, 1.23, 9.97], [-8.69, 5.98, 9.95], [-10.86, 8.02, 10.15], [-8.69, 6.0, 13.01], [-10.86, 3.34, 13.21], [-10.86, 8.03, 13.21], [-8.69, 0.69, 13.4], [-10.86, 8.01, 16.19], [-8.69, 5.35, 16.39], [-8.69, 0.67, 16.39], [-10.86, 2.7, 16.58], [-8.67, 0.67, 19.4], [-10.84, 7.37, 19.48], [-10.86, 2.76, 19.56], [-8.64, 4.77, 19.8], [-10.87, 2.73, 22.47], [-12.83, 0.04, 22.65], [-12.9, 4.79, 22.89], [-10.87, 6.82, 22.72], [-5.6, 1.14, 36.63], [-2.99, 8.53, 36.63], [-1.04, 2.49, 36.16], [-5.36, 8.28, 35.43], [-3.23, 1.38, 35.43], [-1.04, 0.14, 34.82], [-3.22, 8.43, 34.01], [-5.38, 1.23, 34.01], [-1.04, 7.17, 33.37], [-5.4, 8.39, 32.73], [-3.2, 1.27, 32.72], [-1.04, 0.14, 32.1], [-5.37, 1.31, 31.33], [-3.22, 8.35, 31.34], [-1.03, 7.18, 30.6], [-3.21, 1.37, 29.95], [-5.39, 8.29, 29.95], [-1.03, 0.15, 29.31], [-5.39, 1.36, 28.63], [-3.21, 8.3, 28.64], [-1.02, 2.52, 28.0], [-5.44, 8.34, 27.3], [-3.16, 1.32, 27.29], [-1.04, 0.12, 26.33], [-3.29, 8.34, 25.99], [-5.3, 1.31, 25.96], [-1.23, 7.15, 25.3], [-12.11, 1.14, 36.63], [-9.5, 8.53, 36.63], [-7.56, 2.49, 36.16], [-11.88, 8.28, 35.43], [-9.75, 1.38, 35.43], [-7.56, 0.14, 34.82], [-9.74, 8.43, 34.01], [-11.89, 1.23, 34.01], [-7.56, 7.17, 33.37], [-11.91, 8.39, 32.73], [-9.71, 1.27, 32.72], [-7.55, 0.14, 32.1], [-11.89, 1.31, 31.33], [-9.74, 8.35, 31.34], [-7.57, 7.16, 30.6], [-9.74, 1.37, 29.9], [-11.89, 8.29, 29.9], [-7.56, 0.13, 29.31], [-11.91, 1.36, 28.57], [-9.72, 8.3, 28.58], [-7.58, 2.47, 28.0], [-11.89, 8.37, 27.2], [-9.74, 1.3, 27.19], [-7.55, 0.16, 26.33], [-9.67, 8.21, 25.82], [-11.96, 1.43, 25.78], [-7.4, 7.21, 25.28], [-5.6, 5.83, 36.63], [-2.99, 3.84, 36.63], [-1.04, 7.18, 36.16], [-5.36, 3.59, 35.43], [-3.23, 6.07, 35.43], [-1.04, 4.83, 34.82], [-3.22, 3.74, 34.01], [-5.38, 5.92, 34.01], [-1.04, 2.49, 33.37], [-5.4, 3.7, 32.73], [-3.2, 5.96, 32.72], [-1.04, 4.83, 32.1], [-5.37, 6.0, 31.33], [-3.22, 3.66, 31.34], [-1.03, 2.5, 30.6], [-3.21, 6.06, 29.94], [-5.39, 3.6, 29.94], [-1.04, 4.84, 29.31], [-5.38, 6.05, 28.64], [-3.21, 3.61, 28.64], [-1.01, 7.19, 28.01], [-5.45, 3.65, 27.26], [-3.15, 6.0, 27.28], [-1.03, 4.79, 26.28], [-3.26, 3.62, 25.98], [-5.32, 6.05, 25.98], [-1.2, 2.44, 25.25], [-12.11, 5.83, 36.63], [-9.5, 3.84, 36.63], [-7.56, 7.18, 36.16], [-11.88, 3.59, 35.43], [-9.75, 6.07, 35.43], [-7.56, 4.83, 34.82], [-9.74, 3.74, 34.01], [-11.89, 5.92, 34.01], [-7.56, 2.49, 33.37], [-11.91, 3.7, 32.73], [-9.71, 5.96, 32.72], [-7.55, 4.83, 32.1], [-11.89, 6.0, 31.33], [-9.74, 3.66, 31.34], [-7.57, 2.48, 30.6], [-9.74, 6.06, 29.9], [-11.88, 3.61, 29.89], [-7.56, 4.82, 29.31], [-11.91, 6.04, 28.57], [-9.72, 3.61, 28.57], [-7.58, 7.15, 28.01], [-11.88, 3.69, 27.18], [-9.74, 5.97, 27.2], [-7.57, 4.85, 26.29], [-9.66, 3.53, 25.73], [-11.96, 6.15, 25.76], [-7.37, 2.5, 25.28]], "relaxed_positions_A": [[-4.34, 1.82, 6.57], [-6.51, 8.51, 6.61], [-6.52, 3.74, 6.94], [-4.34, 5.84, 6.95], [-6.52, 3.88, 9.86], [-4.34, 1.23, 9.97], [-4.35, 5.98, 9.95], [-6.52, 8.02, 10.15], [-4.34, 6.0, 13.01], [-6.52, 3.34, 13.21], [-6.52, 8.03, 13.21], [-4.34, 0.69, 13.4], [-6.52, 8.01, 16.19], [-4.34, 5.35, 16.39], [-4.34, 0.67, 16.39], [-6.52, 2.7, 16.58], [-4.33, 0.67, 19.4], [-6.49, 7.37, 19.53], [-6.5, 2.71, 19.58], [-4.34, 4.67, 20.09], [-6.6, 2.74, 22.72], [-8.88, 0.13, 22.65], [-8.83, 4.73, 22.71], [-6.67, 6.86, 22.79], [-13.03, 1.82, 6.57], [-2.17, 8.51, 6.61], [-2.17, 3.74, 6.94], [-0.0, 5.84, 6.95], [-2.17, 3.88, 9.86], [-13.03, 1.23, 9.97], [-0.0, 5.98, 9.95], [-2.17, 8.02, 10.15], [0.0, 6.0, 13.01], [-2.17, 3.34, 13.21], [-2.17, 8.03, 13.21], [0.0, 0.69, 13.4], [-2.17, 8.01, 16.19], [0.0, 5.35, 16.39], [0.0, 0.67, 16.39], [-2.17, 2.7, 16.58], [-0.01, 0.66, 19.34], [-2.19, 7.36, 19.56], [-2.17, 2.72, 19.59], [-0.03, 4.73, 19.79], [-2.01, 2.63, 22.7], [-4.34, 0.07, 22.86], [-4.33, 4.75, 23.31], [-2.07, 6.73, 22.82], [-8.68, 1.82, 6.57], [-10.85, 8.51, 6.61], [-10.86, 3.74, 6.94], [-8.69, 5.84, 6.95], [-10.86, 3.88, 9.86], [-8.69, 1.23, 9.97], [-8.69, 5.98, 9.95], [-10.86, 8.02, 10.15], [-8.69, 6.0, 13.01], [-10.86, 3.34, 13.21], [-10.86, 8.03, 13.21], [-8.69, 0.69, 13.4], [-10.86, 8.01, 16.19], [-8.69, 5.35, 16.39], [-8.69, 0.67, 16.39], [-10.86, 2.7, 16.58], [-8.66, 0.68, 19.35], [-10.85, 7.36, 19.46], [-10.87, 2.72, 19.53], [-8.65, 4.71, 19.74], [-10.88, 2.7, 22.42], [-12.83, 0.0, 22.62], [-12.85, 4.81, 22.82], [-10.79, 6.77, 22.67], [-5.61, 1.12, 36.63], [-3.0, 8.51, 36.63], [-1.05, 2.47, 36.16], [-5.37, 8.27, 35.43], [-3.24, 1.36, 35.43], [-1.05, 0.12, 34.82], [-3.23, 8.41, 34.01], [-5.39, 1.21, 34.01], [-1.05, 7.16, 33.38], [-5.41, 8.37, 32.73], [-3.2, 1.26, 32.73], [-1.05, 0.12, 32.1], [-5.38, 1.3, 31.34], [-3.23, 8.33, 31.34], [-1.04, 7.17, 30.58], [-3.22, 1.35, 29.91], [-5.39, 8.28, 29.91], [-1.04, 0.13, 29.27], [-5.41, 1.36, 28.6], [-3.2, 8.27, 28.6], [-1.02, 2.49, 27.96], [-5.42, 8.34, 27.23], [-3.19, 1.29, 27.23], [-1.06, 0.09, 26.31], [-3.27, 8.28, 25.91], [-5.33, 1.36, 25.89], [-1.24, 7.09, 25.24], [-12.12, 1.12, 36.63], [-9.51, 8.51, 36.63], [-7.57, 2.47, 36.16], [-11.89, 8.27, 35.43], [-9.76, 1.36, 35.43], [-7.57, 0.12, 34.82], [-9.74, 8.41, 34.01], [-11.9, 1.21, 34.01], [-7.57, 7.16, 33.38], [-11.92, 8.37, 32.73], [-9.72, 1.26, 32.73], [-7.56, 0.12, 32.1], [-11.9, 1.3, 31.34], [-9.75, 8.33, 31.34], [-7.57, 7.15, 30.58], [-9.76, 1.34, 29.87], [-11.89, 8.28, 29.87], [-7.58, 0.12, 29.27], [-11.92, 1.37, 28.54], [-9.72, 8.26, 28.54], [-7.59, 2.45, 27.96], [-11.9, 8.37, 27.14], [-9.75, 1.26, 27.12], [-7.55, 0.15, 26.29], [-9.64, 8.17, 25.78], [-12.02, 1.44, 25.75], [-7.4, 7.17, 25.21], [-5.61, 5.81, 36.63], [-3.0, 3.82, 36.63], [-1.05, 7.16, 36.16], [-5.37, 3.58, 35.43], [-3.24, 6.05, 35.43], [-1.05, 4.81, 34.82], [-3.23, 3.72, 34.01], [-5.39, 5.9, 34.01], [-1.05, 2.47, 33.38], [-5.41, 3.68, 32.73], [-3.2, 5.95, 32.73], [-1.05, 4.81, 32.1], [-5.38, 5.98, 31.34], [-3.23, 3.64, 31.34], [-1.04, 2.48, 30.58], [-3.22, 6.04, 29.92], [-5.39, 3.59, 29.91], [-1.04, 4.82, 29.28], [-5.41, 6.04, 28.6], [-3.21, 3.59, 28.6], [-1.02, 7.17, 27.98], [-5.44, 3.65, 27.22], [-3.17, 5.98, 27.23], [-1.07, 4.75, 26.25], [-3.28, 3.59, 25.9], [-5.33, 6.04, 25.91], [-1.25, 2.42, 25.18], [-12.12, 5.81, 36.63], [-9.51, 3.82, 36.63], [-7.57, 7.16, 36.16], [-11.89, 3.58, 35.43], [-9.76, 6.05, 35.43], [-7.57, 4.81, 34.82], [-9.74, 3.72, 34.01], [-11.9, 5.9, 34.01], [-7.57, 2.47, 33.38], [-11.92, 3.68, 32.73], [-9.72, 5.95, 32.73], [-7.56, 4.81, 32.1], [-11.9, 5.98, 31.34], [-9.75, 3.64, 31.34], [-7.57, 2.46, 30.58], [-9.76, 6.04, 29.89], [-11.89, 3.59, 29.88], [-7.57, 4.8, 29.28], [-11.92, 6.05, 28.56], [-9.72, 3.57, 28.55], [-7.59, 7.14, 27.97], [-11.89, 3.7, 27.14], [-9.74, 5.93, 27.17], [-7.55, 4.85, 26.29], [-9.63, 3.53, 25.7], [-12.02, 6.1, 25.74], [-7.39, 2.52, 25.21]], "largest_force_eV_per_A": 0.069}, "run_times": ["structure search with the learned potential PET-MAD and D3 (180 atoms): 324 s on 16 vCPUs (AMD EPYC).", "r²SCAN+rVV10 potentials and edges of a bulk crystal in our DFT code (4 atoms): 5 s on 16 vCPUs (AMD EPYC).", "HSE06 band edges of a bulk crystal in our DFT code (4 atoms): 32 s on 16 vCPUs (AMD EPYC).", "r²SCAN+rVV10 relaxation of a slab in our DFT code, 5 runs (72 to 180 atoms): 83 to 407 s each on 16 vCPUs (AMD EPYC).", "r²SCAN+rVV10 single point of a slab in our DFT code, 2 runs (180 atoms): 225 to 394 s each on 60 vCPUs (AMD EPYC, Intel Xeon).", "r²SCAN+rVV10 single point of a slab in our DFT code, 3 runs (72 to 108 atoms): 142 to 179 s each on 16 vCPUs (AMD EPYC)."]}